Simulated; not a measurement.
{"formula": "LiAuCm4O8", "space_group": "Cmmm", "property": "magnetic ground state among collinear orders", "method": {"name": "r²SCAN", "program": "dft", "known_error": "On compounds of Ce, Yb and the actinides in our tests, it told rightly whether a magnet has a net moment or is an antiferromagnet in 29 of 41, and gave moments to 30 of 43 that have no magnetic order."}, "notes": ["The moments are spins alone, and a site's is that within a sphere whose radius is about 0.4 of its atom's shortest bond.", "A label such as Cm1 counts that element's sites, in the structure's order.", "The values with spin–orbit coupling rest on a further run, with no atom moved and the spins started along c. All the others leave it out.", "Nearly all the compounds of Cm from which the hull is built are copies of like elements' compounds, so a missing competing phase is likelier than usual.", "The fillings of the 5f orbitals in these states weren't compared, so some of the difference between them may not be a coupling of the spins.", "The gap in r²SCAN is typically 20 to 30% too narrow, by our tests.", "With spin–orbit coupling a gap in r²SCAN is usually too narrow, so it needn't be nearer the real one than the gap without."], "caution": "Some of these results are doubtful; see the notes after them.", "structure": {"cell": {"a": 5.638, "b": 12.073, "c": 5.638}, "sites": [["Li", "2a", 0, 0, 0], ["Au", "2c", 0.5, 0, 0.5], ["Cm", "4i", 0, 0.3502, 0], ["Cm", "4j", 0, 0.1503, 0.5], ["O", "8m", 0.25, 0.25, 0.2494], ["O", "8o", 0.2493, 0, 0.2495]], "relaxed_in": "r²SCAN", "starting_structure": "a guess, made by putting other elements into another crystal's structure, with its cell estimated from like compounds, by learned potentials and a fit to DFT's volumes"}, "values": {"magnetic_order": "antiferromagnetic", "kind_of_order_is_decided_in_this_method": true, "net_moment_μB_per_formula_unit": 0.0, "site_moments_μB": {"Cm1": [6.37, -6.37], "Cm2": [6.37, -6.37]}, "with_spin_orbit": {"sizes_of_spin_moments_μB": {"Cm": 6.19}}, "without_it_on_the_same_k_points": {"sizes_of_spin_moments_μB": {"Cm": 6.37}}, "list_of_orders": [{"order": "the ground state's order (spins opposed in all of the Cm1–Cm1 pairs at 3.62 Å, all of the Cm2–Cm2 pairs at 3.63 Å, all at 3.72 Å, all of the Cm1–Cm2 pairs at 3.72 Å and all at 5.39 Å)", "energy_meV_per_magnetic_atom": -25}, {"order": "spins opposed in all of the Cm1–Cm1 pairs at 3.62 Å, all of the Cm2–Cm2 pairs at 3.63 Å, all at 3.72 Å, half of the Cm1–Cm2 pairs at 3.72 Å and half at 5.39 Å", "energy_meV_per_magnetic_atom": -23}, {"order": "spins opposed in all of the Cm1–Cm1 pairs at 3.62 Å, none of the Cm2–Cm2 pairs at 3.63 Å, half at 3.72 Å, all of the Cm1–Cm2 pairs at 3.72 Å and half at 5.39 Å", "energy_meV_per_magnetic_atom": -22}, {"order": "parallel spins", "energy_meV_per_magnetic_atom": 0}]}, "ground_state": {"method": "r²SCAN", "program": "dft", "energy_above_hull_meV_per_atom": 10}, "notes_on_the_results": {"notes": ["By their coarse meshes of k-points, the list's energies can be several meV off.", "Spins are opposed in all of the Cm1–Cm1 pairs at 3.62 Å and in all of the Cm2–Cm2 pairs at 3.63 Å. The spins form alternating (010) layers, 2.4 to 3.6 Å apart. The pairs that O bridges at over 140° are Cm–O–Cm at 5.39 Å (180°), all opposed.", "This is the lowest state found from 26 collinear starts. The list's distances and energies, per Cm, are from rougher runs with fewer k-points, on the structure relaxed from parallel spins. With the two compared states relaxed and with the full k-points, this state lies 26 meV per Cm below parallel spins. The list leaves out further states, from −22 up."]}}